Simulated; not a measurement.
{"formula": "La2Pd2Au", "space_group": "Cmmm", "property": "orbital make-up of the electronic states", "method": {"name": "r²SCAN, with Löwdin's projections of the states", "program": "our DFT code", "known_error": "In our tests on 61 crystals, our DFT code and VASP agreed within 0.05 eV on a centre and 1 point on a share nine times in ten, but another choice of orbitals often changes a share by 10 to 60% of itself, and typically moves a centre by 0.1 eV, or by 0.3 for an early metal's d and 0.7 for a metal's p."}, "notes": ["Our DFT code projects the states on free atoms' orbitals, made orthogonal by Löwdin's method, and our own script averages over energy, so counts and shares are approximate.", "A shell's centre is the mean energy of the middle 80% of its filled states, over all its element's atoms, and its marks are the means around their 10% and 90% points. Its count includes its share of the bonds, so a formally empty shell has one too.", "Energies are from the Fermi level, and states are counted down to −12 eV, or −17 for La 5d. A shell may have gaps between its marks, so its centre is a mean and needn't be a level. Weight in a distant band can pull a mark far out, and the centre too.", "Densities of states are of both spins, and are converged to about 5%, except beside narrow peaks and in dips. Those at the Fermi level are averaged over about 0.1 eV, so beside a steep edge they take in its tail.", "The rest of the states lies in shells that aren't named, such as most elements' outer s, or in no orbital, as between the atoms. Most metals' empty p shells aren't projected on, so their neighbours' counts and shares take in part of that weight.", "The d shell of La is wide enough to take in part of the neighbours' states, so its weight in the filled states and at the Fermi level can be too high.", "The f shell of La is empty in the free atom, so its count is mixed in from other states, and its weight in the filled states and at the Fermi level depends much on the projection.", "These states are calculated without spin–orbit coupling, which would split Au 5d."], "caution": "The crystal's structure or ground state is in some doubt; see the notes after the results.", "structure": {"cell": {"a": 4.114, "b": 15.003, "c": 3.876}, "sites": [["La", "4i", 0, 0.1255, 0], ["Pd", "4j", 0, 0.3115, 0.5], ["Au", "2c", 0.5, 0, 0.5]], "relaxed_in": "r²SCAN", "starting_structure": "a guess, made by putting other elements into another crystal's structure, and relaxing or resizing it with learned potentials"}, "values": {"filled_shells": {"La 5d": {"electrons_per_atom": 2.1, "centre_eV": -2.5, "lower_mark_eV": -4.9, "upper_mark_eV": -0.3}, "La 4f": {"electrons_per_atom": 0.2, "centre_eV": -2.43, "lower_mark_eV": -4.4, "upper_mark_eV": -0.2}, "Pd 4d": {"electrons_per_atom": 9.2, "centre_eV": -3.32, "lower_mark_eV": -4.4, "upper_mark_eV": -2.2}, "Au 5d": {"electrons_per_atom": 9.6, "centre_eV": -4.64, "lower_mark_eV": -5.2, "upper_mark_eV": -3.5}}, "states_at_the_fermi_level_per_eV_per_atom": 0.68, "mean_states_per_eV_per_atom_in_ranges_from_the_fermi_level": {"−1.5 to 0 eV": 0.42, "−0.3 to 0 eV": 0.57, "0 to 0.3 eV": 0.66, "0 to 1.5 eV": 0.85}, "shares_at_the_fermi_level_percent": {"La 5d": 54, "Pd 4d": 9, "La 4f": 6, "Au 5d": 2, "the rest": 29}, "states_at_the_fermi_level_per_eV_per_atom_of_its_element": {"La 5d": 0.93, "La 4f": 0.1, "Pd 4d": 0.15, "Au 5d": 0.083}}, "ground_state": {"method": "r²SCAN", "program": "our DFT code", "energy_above_hull_meV_per_atom": 3, "magnetic_order": "none"}, "notes_on_the_results": {"notes": ["Within 1.5 eV of the Fermi level the density of states, per eV and atom and averaged over about 0.1 eV, is highest (1.23) at +1.15 eV. Within 1.5 eV of the Fermi level it is lowest (0.19) at −1.35 eV.", "The remaining notes are on the crystal's structure and ground state.", "Learned potentials relaxed some other structures of this formula and put them higher, and DFT didn't calculate them, so one may still be lower."]}, "run_times": {"this_property": ["Our DFT code, r²SCAN single point with density of states (5 atoms, 9×9×9 k-mesh, 17×17×17 k-mesh for the density of states): 25 s on 16 vCPUs (AMD EPYC)."]}}